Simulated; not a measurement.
{"property": "migration barrier, by several methods", "host": "Si", "host_structure": "diamond-cubic", "defect": "interstitial Pd", "charge": 0, "unpaired_electrons": 0, "definition": "The highest point of the lowest path that was found on which the guest can travel without end in at least one direction, counted from the defect's lowest form (a form is a relaxed local minimum), at a fixed charge and spin. As for diffusion in equilibrium, the path needn't pass through that form, though a guest that starts there has to get out of it first. The guest may take a host atom's site while that atom stays beside it (within 3.3 Å for the lowest form, unless the path has a lower one, and about 4.7 Å on the way, or 0.3 Å more in the larger cell). It leaves out the energy to form the defect, and any trapping at others. That path is r²SCAN's, for travel in all three dimensions. A rough first look in r²SCAN tried the charges +2, +1 and 0, and set aside +2 and +1, for which it had no lowest form that held its carriers. This one was taken as the only one left. It needn't be the stable one at a given Fermi level.", "in_every_method": "The structures are r²SCAN's, in fixed supercells on the host's r²SCAN lattice, and the other methods' values are at those. A method shares the doubts of those that it builds on. There is no zero-point, thermal or spin–orbit term, and the two functionals have no added dispersion term. The values are for supercells with no spin polarisation, and a state with opposite moments on two parts of the defect can be lower.", "check_against_measurements": "The measured barriers were of guests and vacancies, mostly in silicon, all under 2.1 eV, and none of a halogen. RPA+ and CCSD(T) came no nearer than r²SCAN. The search can miss a lower form or path, which no later method would mend, and a measured barrier can include trapping or be along a harder direction.", "methods": [{"method": "r²SCAN", "program": "dft", "how": "Plane-wave PAW DFT, on the host's r²SCAN lattice, with the supercell fixed and all atoms free. Forms were relaxed from many starts and joined by climbing-image elastic bands, in r²SCAN at 420 eV, in 64 sites with 2×2×2 k-points. The search then went on from its low forms and hops in 216 sites with one mean-value k-point. In all it took 32 relaxations and 9 bands in r²SCAN. r²SCAN's barrier is from single points on the deciding structures, at 520 eV with 2×2×2 k-points. Those runs were made earlier, and aren't among the times below.", "known_error": "It missed 20 measured barriers in covalent semiconductors by 0.11 eV on average (at worst 0.75 too low).", "barrier_eV": 0.16}, {"method": "HSE06", "program": "dft", "how": "r²SCAN's value, plus the change from r²SCAN to HSE06 in self-consistent single points, in 64 sites at 520 eV with 2×2×2 k-points.", "known_error": "It missed 20 measured barriers in covalent semiconductors by 0.14 eV on average (at worst 0.76 too low).", "barrier_eV": 0.15}, {"method": "RPA+ on r²SCAN's orbitals", "program": "dft", "how": "r²SCAN's value, plus the change from r²SCAN to exact exchange with random-phase correlation and a local short-range correction, evaluated once on r²SCAN's orbitals. That is for the whole cell of 64 sites at 500 eV, without the cores' correlation, at the one k-point (½, ½, 0).", "known_error": "It missed 19 measured barriers in covalent semiconductors by 0.11 eV on average (at worst 0.78 too low). Another k-point moved its change by up to 0.24 eV in a test with a small gap, and by 0.03 or less in four others.", "barrier_eV": 0.13, "each_run_with_its_scf": ["5.7 minutes on 32 vCPUs, with 14 GiB", "6.0 minutes on 32 vCPUs, with 13 GiB"]}, {"method": "RPA+ on HSE06's orbitals", "program": "dft", "how": "HSE06's value, plus the change from HSE06 to exact exchange with random-phase correlation and a local short-range correction, evaluated once on HSE06's orbitals. That is for the whole cell of 64 sites at 500 eV, without the cores' correlation, at the one k-point (½, ½, 0).", "known_error": "It missed 20 measured barriers in covalent semiconductors by 0.11 eV on average (at worst 0.77 too low). Other k-points moved its change by up to 0.05 eV in five hops in Si and Ge.", "barrier_eV": 0.14, "each_run_with_its_scf": ["6.7 minutes on 32 vCPUs, with 18 GiB", "6.8 minutes on 32 vCPUs, with 18 GiB"]}, {"method": "CCSD(T) embedded in RPA+", "program": "dft", "how": "The value in RPA+ on HSE06's orbitals, plus the change when coupled cluster with singles, doubles and perturbative triples replaces it for 66 electrons on and around 1 Pd and 8 Si, in the same cell and at the same k-point. It keeps about 8 to 11 virtual natural orbitals for each occupied one, with an MP2 correction for more. The rest of the crystal stays in RPA+.", "known_error": "It missed 20 measured barriers in covalent semiconductors by 0.11 eV on average (at worst 0.73 too low). A larger region or more virtual orbitals moved it by up to 0.03 eV in five simple closed-shell hops.", "barrier_eV": 0.2, "each_run_with_its_scf_and_rpa": ["36.6 minutes on 32 vCPUs, with 39 GiB", "33.9 minutes on 32 vCPUs, with 39 GiB"]}], "warnings_in_those_runs": {"correlation_precision": "With these settings, the correlated method runs partly below double precision."}, "structures": {"about": "r²SCAN's places in the smaller cell, in Å, of the atoms near the change, at the minimum and then at the saddle, where like atoms are paired by nearness. The saddle needn't lie beside the minimum, so the arrows needn't show a single hop, and an atom's periodic image may be nearer to the guest than the place that is shown. A star marks CCSD(T)'s region.", "unit_cell_ang": [[5.444, 0.0, 0.0], [0.0, 5.444, 0.0], [0.0, 0.0, 5.444]], "supercell_ang": [[0.0, -10.888, 0.0], [-10.888, 0.0, 0.0], [0.0, 0.0, -10.888]], "atoms": ["Pd* 0.00 0.00 0.00 → -0.69 0.67 0.66", "Si* 1.42 1.41 1.40 → 1.47 1.39 1.39", "Si* -0.01 -0.01 2.72 → 0.04 -0.06 2.82", "Si* -1.43 -1.43 1.39 → -1.42 -1.49 1.39", "Si* -0.01 2.73 -0.02 → 0.03 2.82 -0.07", "Si* -2.76 -0.02 -0.02 → -2.85 -0.06 -0.07", "Si* -1.43 1.40 -1.44 → -1.42 1.40 -1.50", "Si* 1.40 -1.43 -1.44 → 1.31 -1.34 -1.35", "Si* 2.73 -0.01 -0.02 → 2.74 0.00 -0.01", "Si -0.02 -2.76 -0.02 → -0.02 -2.76 -0.01", "Si -0.01 -0.02 -2.77 → -0.02 0.00 -2.77"]}, "run_times": ["r²SCAN single point, in the DFT code, 2 runs (65 atoms): 17 to 18 s each on 16 vCPUs (AMD EPYC).", "HSE06 single point, in the DFT code, 2 runs (65 atoms): 41 s each on 16 vCPUs (AMD EPYC).", "RPA+ single point on r²SCAN's orbitals, in the DFT code, 2 runs (65 atoms): 343 to 359 s each on 32 vCPUs (AMD EPYC).", "RPA+ single point on HSE06's orbitals, in the DFT code, 2 runs (65 atoms): 405 to 413 s each on 32 vCPUs (AMD EPYC).", "CCSD(T) within RPA+ single point on HSE06's orbitals, in the DFT code, 2 runs (65 atoms): 2,038 to 2,199 s each on 32 vCPUs (AMD EPYC)."]}